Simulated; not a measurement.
{"material": "Pnma PrScO₃(101) on Pbca ZnSb(100)", "family": "junctions of semiconductors and insulators", "design": {"substrate": "ZnSb", "film": "PrScO3", "fit": 1}, "method": "One abrupt interface between two stoichiometric slabs in vacuum, at 0 K, with the film strained to the substrate. Indices are on the axes of each space group's standard setting. Each crystal was relaxed beforehand in r²SCAN+rVV10 in VASP. The learned potential PET-MAD ranked its faces and endings, and with D3 chose the arrangement, and but for magnetic metals and some other magnets set the film's thinning and inner displacements and each slab's far face, which DFT holds as they are. r²SCAN+rVV10 in our DFT code (PAW, 480 eV, dipole correction) relaxed up to 6 Å on each side of the interface, and the same atoms of each slab alone, for up to three pairs of endings. The values are those of the pair with the highest work of separation less the cost of its two cuts, which is the potential's less what the bare slabs gain in DFT. Band edges are those of the unstrained bulk crystals in HSE06, plus any spin–orbit shift, lined up by the atoms' potentials in each slab's middle, and followed to the interface along any field there. The spin–orbit shifts of ZnSb and PrScO₃ are from r²SCAN in VASP.", "check_against_measurements": {"summary": "The valence offsets were compared with published measurements on 103 pairs, whatever face was measured, and the conduction offsets on 40, many of them derived from measured gaps. They were 0.91 and 0.93 eV off (root mean square). Half of the valence offsets were within 0.38 eV, but 19 missed by over 1 eV, and the worst by 3.9 eV. Sorted afterwards, those with a face that is said to be made neutral by a partly filled plane, or with a warning of a field, did no better than predicting no change, and those with a gap of over 6 eV were about 1.2 eV off. The work and the dipole are unchecked. About a fifth of the library was added after this comparison: most of its magnets, ordered alloys and semimetals, every crystal of over 24 atoms, and those with Pr, Nd or a noble gas.", "properties": {"valence offset": {"bar": "missed, with a mean error in a change of 0.92 eV, against a bar of 0.35 and 1.76 for predicting no change", "least_change_taken_as_resolved": "0.95 eV"}, "conduction offset": {"bar": "missed, with a mean error in a change of 0.70 eV, against a bar of 0.35 and 1.42 for predicting no change", "least_change_taken_as_resolved": "0.95 eV"}}}, "warnings": ["The 4f electrons of Pr are held in the core, as for a trivalent atom, by pslibrary's PAW files with an added f projector that was set by agreement with VASP.", "In real PrScO₃, 4f levels can lie inside this gap, which may then be narrower by over 1 eV, with a higher valence edge, and neither code has them.", "Nothing tests how far the two crystals would react in time, or whether this interface could be grown. Other faces, endings or oxygen contents can give very different values."], "caution": "Some of these results are doubtful; see the notes after them.", "substrate": {"formula": "ZnSb", "space_group": "Pbca", "lattice_lengths_A": [6.194, 7.691, 8.097], "face": "(100)", "cells_in_the_ending": 1, "outer_planes_before_relaxing": "Sb₂, Zn₂ at 0.6 Å, Zn₂ at 1.1 Å, Sb₂ at 1.8 Å", "on_the_relaxed_bare_face": "each element's outermost atom lies at a depth of 0.0 Å for Sb and 1.3 Å for Zn", "hse06_gap_eV": 0.57, "r2scan_rvv10_gap_without_spin_orbit_coupling_eV": 0.43, "spin_orbit_coupling_included": true, "bare_ionisation_energy_eV": 4.74, "bare_electron_affinity_eV": 4.16}, "film": {"formula": "PrScO3", "space_group": "Pnma", "lattice_lengths_A": [5.805, 8.038, 5.608], "face": "(101)", "cells_in_the_ending": 1, "outer_planes_before_relaxing": "O, Pr₂O₄ at 1.4 Å, Pr₂ at 1.7 Å, O₄ at 3.1 Å (the cut goes through a plane of O₄, and leaves it partly filled, with O)", "on_the_relaxed_bare_face": "each element's outermost atom lies at a depth of 0.0 Å for O, 0.9 Å for Pr and 3.3 Å for Sc", "note": "The lattice lengths are the unstrained crystal's, and the bare levels the strained film's.", "hse06_gap_eV": 6.07, "r2scan_rvv10_gap_without_spin_orbit_coupling_eV": 4.87, "spin_orbit_coupling_included": true, "bare_ionisation_energy_eV": 6.19, "bare_electron_affinity_eV": 0.12}, "fit": "1 cell of PrScO₃(101) on 1 of ZnSb(100), with [010] along [010], in 62.3 Å² and 164 atoms; the film is strained by +0.3% and −4.3% in the plane and +1.5% along its normal", "values": {"valence_offset_eV": -2.42, "conduction_offset_eV": 3.07, "work_of_separation_J_per_m2": 0.89, "shortest_distance_across_A": 1.84, "interface_dipole_eV": -0.97, "alignment": "straddling (type I), with the lower conduction edge in ZnSb and the higher valence edge in ZnSb"}, "standard_errors": {}, "definitions": {"valence_offset_eV": "The film's valence edge less the substrate's.", "conduction_offset_eV": "The film's conduction edge less the substrate's.", "work_of_separation_J_per_m2": "The energy to part the interface into two relaxed slabs, with the film still strained.", "shortest_distance_across_A": "The shortest distance between an atom of the substrate and one of the film.", "interface_dipole_eV": "How far joining raises the film's levels against the substrate's, from where a common vacuum level puts them."}, "search": ["the learned potential PET-MAD, with D3's dispersion, relaxed 48 placings of 3 pairs of endings, and has a work of separation of 0.88 J/m² for this one", "ZnSb ends, before relaxing and in one cell of its face, in Sb₂, Zn₂ at 0.6 Å, Zn₂ at 1.1 Å, Sb₂ at 1.8 Å", "PrScO₃ ends, before relaxing and in one cell of its face, in O, Pr₂O₄ at 1.4 Å, Pr₂ at 1.7 Å, O₄ at 3.1 Å (the cut goes through a plane of O₄, and leaves it partly filled, with O)", "the potential has no spin, and was given La in place of Pr"], "other_endings": ["in the same DFT with PrScO₃ ending in Pr₂O₂, O₄ at 1.6 Å, Sc₄O at 2.1 Å, O₃ at 2.5 Å (the cut goes through a plane of Pr₄O₄, and leaves it partly filled, with Pr₂O₂), which ranks 0.11 J/m² behind: valence offset −2.93 eV, conduction offset +2.56 eV, dipole −2.06 eV and work of separation 0.83 J/m², with a bare ionisation energy of 5.60 eV for PrScO₃ and O–Zn nearest across (its joined cell's furthest atom, of Zn, moved 1.01 Å)", "in the same DFT with PrScO₃ ending in O₃, Sc₄O at 0.5 Å, O₃ at 0.9 Å, Pr₂O₄ at 2.3 Å (the cut goes through a plane of O₄, and leaves it partly filled, with O₃), which ranks 0.26 J/m² behind: valence offset −2.43 eV, conduction offset +3.06 eV, dipole −1.49 eV and work of separation 0.64 J/m², with a bare ionisation energy of 5.68 eV for PrScO₃ and O–Zn nearest across (its joined cell's furthest atom, of Zn, moved 1.03 Å; less sure, for the start of a reaction or of mixing)"], "bonding": "shortest distance across 1.84 Å (O–Zn, the film's atom first); contacts within 1.17 times their covalent radii and 0.7 Å of both atoms' shortest: O–Zn 1.6 per nm² at 1.84 Å, Pr–Sb 6.4 per nm² at 3.45–3.78 Å", "structure": {"cell_A": [[7.692, 0.0, 0.0], [0.0, 8.097, 0.0], [0.0, 0.0, 60.48]], "symbols": "Sb Sb Zn Zn Zn Zn Sb Sb Sb Sb Zn Zn Zn Zn Sb Sb Sb Sb Zn Zn Zn Zn Sb Sb Sb Sb Zn Zn Zn Zn Sb Sb Sb Sb Zn Zn Zn Zn Sb Sb Sb Sb Zn Zn Zn Zn Sb Sb Sb Sb Zn Zn Zn Zn Sb Sb Sb Sb Zn Zn Zn Zn Sb Sb O O O Sc Sc Sc Sc O O O O Pr Pr O O O O Pr Pr O O O O Sc Sc Sc Sc O O O O Pr Pr O O O O Pr Pr O O O O Sc Sc Sc Sc O O O O Pr Pr O O O O Pr Pr O O O O Sc Sc Sc Sc O O O O Pr Pr O O O O Pr Pr O O O O Sc Sc Sc Sc O O O O Pr Pr O O O O Pr Pr O", "substrate_atoms": 64, "positions_from_the_learned_potential_A": [[4.52, 4.88, 7.52], [7.01, 0.85, 7.53], [0.89, 2.4, 8.85], [2.95, 6.44, 8.84], [6.51, 5.24, 9.18], [5.02, 1.19, 9.19], [3.3, 3.21, 9.48], [0.54, 7.26, 9.48], [4.5, 7.26, 10.92], [7.04, 3.21, 10.92], [0.8, 1.01, 11.58], [3.04, 5.05, 11.58], [6.89, 7.06, 12.03], [4.65, 3.01, 12.03], [3.21, 0.89, 12.69], [0.64, 4.93, 12.69], [4.49, 4.93, 14.02], [7.05, 0.89, 14.02], [0.81, 3.02, 14.66], [3.04, 7.07, 14.66], [6.88, 5.07, 15.15], [4.65, 1.02, 15.15], [3.21, 3.16, 15.79], [0.64, 7.21, 15.79], [4.49, 7.21, 17.12], [7.05, 3.16, 17.12], [0.81, 1.02, 17.76], [3.04, 5.07, 17.76], [6.88, 7.07, 18.24], [4.65, 3.02, 18.24], [3.21, 0.89, 18.88], [0.64, 4.93, 18.88], [4.49, 4.93, 20.22], [7.05, 0.89, 20.22], [0.81, 3.02, 20.86], [3.04, 7.07, 20.86], [6.88, 5.07, 21.34], [4.65, 1.02, 21.34], [3.21, 3.16, 21.98], [0.64, 7.21, 21.98], [4.49, 7.21, 23.31], [7.05, 3.16, 23.31], [0.81, 1.02, 23.95], [3.04, 5.07, 23.95], [6.88, 7.07, 24.44], [4.65, 3.02, 24.44], [3.21, 0.89, 25.08], [0.64, 4.93, 25.08], [4.48, 4.89, 26.38], [7.03, 0.94, 26.35], [0.9, 3.01, 27.06], [3.07, 7.03, 26.99], [6.88, 5.04, 27.5], [4.67, 1.01, 27.52], [3.27, 3.15, 28.24], [0.68, 7.29, 28.09], [4.4, 7.22, 29.52], [7.09, 3.28, 29.62], [1.17, 1.32, 29.67], [2.78, 5.17, 29.87], [6.85, 6.59, 30.14], [5.03, 2.66, 31.17], [3.13, 0.87, 31.31], [0.72, 5.02, 31.46], [3.96, 7.9, 52.85], [7.5, 7.9, 52.85], [1.89, 2.12, 52.96], [7.69, 5.93, 52.66], [7.63, 1.83, 52.77], [3.83, 1.83, 52.77], [3.78, 5.94, 52.66], [5.73, 1.87, 52.14], [4.06, 3.96, 52.51], [7.41, 3.96, 52.51], [1.89, 5.85, 52.29], [1.89, 7.92, 50.91], [1.89, 3.67, 50.94], [4.29, 6.14, 50.77], [7.17, 6.14, 50.77], [3.41, 1.59, 50.73], [0.36, 1.59, 50.73], [5.73, 3.91, 50.71], [5.73, 0.04, 50.69], [5.73, 2.1, 49.24], [3.38, 3.88, 49.05], [0.4, 3.88, 49.05], [1.88, 6.48, 49.06], [7.64, 1.88, 48.68], [7.62, 5.9, 48.72], [3.84, 5.9, 48.72], [3.82, 1.88, 48.68], [5.73, 5.29, 48.4], [4.2, 7.94, 48.36], [7.27, 7.94, 48.37], [1.89, 1.61, 48.11], [1.89, 3.78, 46.93], [1.89, 7.75, 46.84], [4.23, 2.25, 46.67], [7.23, 2.24, 46.67], [3.38, 5.61, 46.66], [0.39, 5.61, 46.66], [5.73, 0.1, 46.5], [5.73, 4.07, 46.4], [5.73, 6.25, 45.23], [3.41, 8.04, 45.0], [0.37, 8.04, 45.0], [1.89, 2.51, 44.93], [7.66, 6.02, 44.62], [7.66, 1.97, 44.62], [3.81, 1.97, 44.62], [3.81, 6.02, 44.62], [5.73, 1.43, 44.31], [4.22, 4.01, 44.24], [7.25, 4.0, 44.24], [1.89, 5.8, 44.01], [1.89, 7.97, 42.83], [1.89, 3.84, 42.74], [4.23, 6.43, 42.58], [7.23, 6.43, 42.58], [3.38, 1.7, 42.57], [0.39, 1.7, 42.57], [5.73, 4.29, 42.4], [5.73, 0.16, 42.31], [5.73, 2.34, 41.13], [3.41, 4.13, 40.91], [0.37, 4.13, 40.91], [1.89, 6.7, 40.83], [7.66, 2.11, 40.52], [7.66, 6.16, 40.52], [3.81, 6.16, 40.52], [3.81, 2.11, 40.52], [5.73, 5.62, 40.22], [4.22, 0.1, 40.14], [7.25, 0.1, 40.14], [1.89, 1.89, 39.92], [1.89, 4.04, 38.72], [1.89, 7.99, 38.65], [4.21, 2.58, 38.48], [7.25, 2.57, 38.47], [3.43, 5.83, 38.45], [0.35, 5.84, 38.45], [5.73, 0.32, 38.29], [5.74, 4.39, 38.2], [5.74, 6.46, 36.95], [3.44, 0.18, 36.92], [0.37, 0.2, 36.9], [1.88, 2.86, 36.72], [7.68, 6.33, 36.34], [7.65, 2.19, 36.42], [3.8, 2.19, 36.45], [3.79, 6.31, 36.32], [5.73, 1.62, 36.14], [4.18, 4.27, 35.86], [7.3, 4.28, 35.84], [1.88, 5.99, 35.67], [1.86, 0.0, 34.37], [1.9, 3.81, 34.56], [4.24, 6.9, 34.36], [7.23, 7.0, 34.38], [3.31, 1.82, 34.5], [0.44, 1.86, 34.43], [5.78, 4.96, 34.14], [5.66, 0.8, 33.99], [5.55, 3.05, 32.92]], "relaxed_positions_A": [[4.52, 4.88, 7.52], [7.01, 0.85, 7.53], [0.89, 2.4, 8.85], [2.95, 6.44, 8.84], [6.51, 5.24, 9.18], [5.02, 1.19, 9.19], [3.3, 3.21, 9.48], [0.54, 7.26, 9.48], [4.5, 7.26, 10.92], [7.04, 3.21, 10.92], [0.8, 1.01, 11.58], [3.04, 5.05, 11.58], [6.89, 7.06, 12.03], [4.65, 3.01, 12.03], [3.21, 0.89, 12.69], [0.64, 4.93, 12.69], [4.49, 4.93, 14.02], [7.05, 0.89, 14.02], [0.81, 3.02, 14.66], [3.04, 7.07, 14.66], [6.88, 5.07, 15.15], [4.65, 1.02, 15.15], [3.21, 3.16, 15.79], [0.64, 7.21, 15.79], [4.49, 7.21, 17.12], [7.05, 3.16, 17.12], [0.81, 1.02, 17.76], [3.04, 5.07, 17.76], [6.88, 7.07, 18.24], [4.65, 3.02, 18.24], [3.21, 0.89, 18.88], [0.64, 4.93, 18.88], [4.49, 4.93, 20.22], [7.05, 0.89, 20.22], [0.81, 3.02, 20.86], [3.04, 7.07, 20.86], [6.88, 5.07, 21.34], [4.65, 1.02, 21.34], [3.21, 3.16, 21.98], [0.64, 7.21, 21.98], [4.49, 7.21, 23.31], [7.05, 3.16, 23.31], [0.81, 1.02, 23.95], [3.04, 5.07, 23.95], [6.88, 7.07, 24.44], [4.65, 3.02, 24.44], [3.21, 0.89, 25.08], [0.64, 4.93, 25.08], [4.49, 4.89, 26.4], [7.04, 0.92, 26.37], [0.88, 2.99, 27.08], [3.1, 7.03, 27.01], [6.89, 4.98, 27.53], [4.68, 0.97, 27.57], [3.27, 3.12, 28.22], [0.68, 7.24, 28.06], [4.4, 7.21, 29.59], [7.04, 3.26, 29.66], [1.12, 1.29, 29.65], [2.79, 5.13, 29.88], [6.88, 6.62, 30.2], [4.94, 2.69, 31.23], [3.07, 0.88, 31.32], [0.72, 4.98, 31.48], [3.96, 7.9, 52.81], [7.49, 7.89, 52.81], [1.88, 2.12, 52.93], [7.68, 5.93, 52.63], [7.63, 1.83, 52.74], [3.83, 1.83, 52.74], [3.77, 5.94, 52.63], [5.73, 1.87, 52.11], [4.05, 3.96, 52.47], [7.4, 3.96, 52.48], [1.88, 5.85, 52.26], [1.89, 7.92, 50.87], [1.88, 3.67, 50.91], [4.29, 6.14, 50.74], [7.17, 6.14, 50.74], [3.41, 1.59, 50.7], [0.36, 1.59, 50.7], [5.73, 3.91, 50.68], [5.73, 0.04, 50.66], [5.73, 2.1, 49.21], [3.37, 3.88, 49.02], [0.39, 3.88, 49.02], [1.88, 6.48, 49.02], [7.64, 1.88, 48.65], [7.62, 5.9, 48.69], [3.83, 5.9, 48.68], [3.82, 1.88, 48.65], [5.73, 5.29, 48.37], [4.19, 7.94, 48.33], [7.26, 7.94, 48.33], [1.88, 1.61, 48.07], [1.88, 3.78, 46.89], [1.88, 7.75, 46.81], [4.23, 2.25, 46.64], [7.23, 2.24, 46.64], [3.38, 5.61, 46.63], [0.38, 5.61, 46.63], [5.73, 0.1, 46.47], [5.73, 4.07, 46.37], [5.73, 6.25, 45.2], [3.4, 8.04, 44.97], [0.37, 8.04, 44.97], [1.88, 2.51, 44.89], [7.65, 6.02, 44.59], [7.65, 1.97, 44.59], [3.81, 1.97, 44.59], [3.81, 6.02, 44.59], [5.73, 1.43, 44.28], [4.21, 4.01, 44.21], [7.25, 4.0, 44.21], [1.88, 5.8, 43.98], [1.88, 7.96, 42.8], [1.88, 3.84, 42.71], [4.23, 6.43, 42.54], [7.23, 6.43, 42.54], [3.38, 1.7, 42.54], [0.38, 1.7, 42.54], [5.73, 4.29, 42.37], [5.73, 0.16, 42.28], [5.73, 2.34, 41.1], [3.4, 4.13, 40.88], [0.37, 4.13, 40.88], [1.88, 6.7, 40.8], [7.65, 2.11, 40.49], [7.65, 6.16, 40.49], [3.81, 6.16, 40.49], [3.81, 2.11, 40.49], [5.73, 5.62, 40.18], [4.21, 0.1, 40.11], [7.25, 0.09, 40.11], [1.88, 1.89, 39.88], [1.88, 4.04, 38.75], [1.89, 7.97, 38.66], [4.22, 2.6, 38.46], [7.23, 2.6, 38.45], [3.41, 5.85, 38.42], [0.36, 5.86, 38.42], [5.73, 0.39, 38.26], [5.73, 4.44, 38.14], [5.73, 6.53, 36.92], [3.38, 0.22, 36.87], [0.39, 0.23, 36.87], [1.87, 2.92, 36.71], [7.69, 6.37, 36.34], [7.66, 2.23, 36.41], [3.79, 2.23, 36.44], [3.78, 6.35, 36.33], [5.72, 1.64, 36.15], [4.2, 4.32, 35.87], [7.27, 4.33, 35.86], [1.88, 6.02, 35.63], [1.88, 0.04, 34.46], [1.89, 3.84, 34.58], [4.24, 6.95, 34.34], [7.24, 7.03, 34.35], [3.33, 1.9, 34.48], [0.39, 1.91, 34.43], [5.76, 5.04, 34.17], [5.7, 0.85, 34.03], [5.56, 3.13, 32.9]], "largest_force_eV_per_A": 0.03}, "notes_on_the_results": {"warnings": ["In the slab of PrScO₃, the elements' potentials have shifted from the bulk's by amounts that differ by 0.34 eV, and their mean places its edges.", "PrScO₃'s bare levels, and so the dipole, are those of its partly filled plane, and may be far from a real surface's. So may the line-up, where the crystals hardly bond.", "The crystals have begun to react or mix, and the values include that. These atoms have lost at least half of their shortest bonds to their own crystal, and are bonded to the other: 1 Zn of ZnSb (from Sb to O).", "The comparison with measurements had no search of the whole zone, and took every spin–orbit shift from r²SCAN, so it doesn't test how the edges of ZnSb are found here."]}, "run_times": ["structure search with the learned potential PET-MAD and D3 (164 atoms): 442 s on 16 vCPUs (AMD EPYC).", "r²SCAN+rVV10 potentials and edges of a bulk crystal in our DFT code, 2 runs (16 to 20 atoms): 6 to 7 s each on 16 vCPUs (AMD EPYC).", "HSE06 band edges of a bulk crystal in our DFT code (16 atoms): 23 s on 16 vCPUs (AMD EPYC).", "HSE06 band edges of a bulk crystal in our DFT code (20 atoms): 122 s on 60 vCPUs (AMD EPYC).", "r²SCAN+rVV10 relaxation of a slab in our DFT code, 7 runs (64 to 164 atoms): 77 to 1,730 s each on 16 vCPUs (AMD EPYC, Intel Xeon).", "r²SCAN+rVV10 single point of a slab in our DFT code, 7 runs (64 to 164 atoms): 93 to 985 s each on 16 vCPUs (AMD EPYC, Intel Xeon).", "HSE06 band edges of ZnSb, at listed points and over the zone, in our DFT code (16 atoms): 21 s on 16 vCPUs (AMD EPYC).", "HSE06 band edges of PrScO₃, at listed points and over the zone, in our DFT code (20 atoms): 17 s on 16 vCPUs (AMD EPYC)."]}